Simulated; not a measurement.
{"formula": "Ni8In2As", "space_group": "P4/mmm", "property": "Bader charges", "method": {"name": "r²SCAN, with Bader's analysis of the density", "program": "our DFT code", "known_error": "In our tests on over 100 crystals, our DFT code's and VASP's mean charges of an element differed by 0.01 e in the median, and by about 0.3 e at most, in perchlorates, where our DFT code's match a calculation with all the electrons."}, "notes": ["Sites are numbered by element in the order of the structure's list, and are given only where an element's atoms differ by 0.05 e or more.", "A Bader charge is not an oxidation state: in a salt it's usually smaller, and in an alloy it also counts how the atoms share the space.", "Our own script averages the atoms' charges, and gives any maximum of the density on a bond between two like atoms of a non-metal or metalloid to those atoms.", "Electrons between the atoms, as in an electride, count as an atom's unless the density has a maximum there."], "caution": "The crystal's structure or ground state is in some doubt; see the notes after the results.", "structure": {"cell": {"a": 3.715, "c": 10.147}, "sites": [["Ni", "2e", 0, 0.5, 0.5], ["Ni", "2g", 0, 0, 0.3231], ["Ni", "4i", 0, 0.5, 0.1357], ["In", "2h", 0.5, 0.5, 0.3176], ["As", "1a", 0, 0, 0]], "relaxed_in": "r²SCAN", "starting_structure": "a guess, made by putting other elements into another crystal's structure, and relaxing or resizing it with learned potentials"}, "values": {"mean_charges_e": {"Ni": -0.1, "In": 0.53, "As": -0.24}, "charges_of_unlike_sites_e": {"Ni1": -0.18, "Ni2": -0.17, "Ni3": -0.03}, "mean_basin_volumes_Å3": {"Ni": 12.1, "In": 14.3, "As": 14.7}}, "ground_state": {"method": "r²SCAN", "program": "our DFT code", "energy_above_hull_meV_per_atom": 33, "magnetic_order": "ferromagnetic", "kind_of_order_is_decided_in_this_method": false}, "notes_on_the_results": {"notes": ["The remaining notes are on the crystal's structure and ground state.", "The magnetic order is undecided, since the lowest states are too close to rank with confidence. DFT often gives a metal weak moments that the real one lacks, so this one's may not be real."]}, "run_times": {"this_property": ["Our DFT code, r²SCAN single point with Bader charges (11 atoms, 784 k-points, spin-polarised): 67 s on 16 vCPUs (AMD EPYC)."]}}